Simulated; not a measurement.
{"property": "how strain changes a point defect's energies", "host": "zinc-blende GaP", "formula": "GaP", "defect": "N on a site of P paired with Si on a site of Ga", "symbol": "N_P–Si_Ga", "method": "Plane-wave PAW DFT, in a supercell of 256 sites with one k-point away from Γ, Gaussian smearing of 0.01 eV and no symmetry, at 0 K and without vibrations, dispersion or spin–orbit coupling. Each charge starts from its own lowest site, structure and spin, which a search of many sites, rebonded shapes and random moves had found in r²SCAN and HSE06, without strain and with an older build. Other low shapes or spins were tried again here, and any that came lower was taken. HSE06 relaxed the atoms to 0.005 eV/Å without strain, and to 0.01 at each strain of the series. DD-r²SCAN and r²SCAN each moved the atoms again, without strain. Each method has its own lattice and elastic constants, and its cutoff's middle is 510 eV in HSE06, 570 eV in DD-r²SCAN and 570 eV in r²SCAN. DD-r²SCAN is a dielectric-dependent global hybrid on r²SCAN, whose 10.7% of exact exchange is the inverse of r²SCAN's optical permittivity. G₀W₀ gives only the slope of the host's gap, on r²SCAN's orbitals and lattice and among 6×6×6 k-points. Each relaxed cell was searched for lower electronic states, with an open shell's net spin held. A strained one starts from the unstrained structure and magnetic order, so another form may come lower under strain. Dipoles come from the stress less the perfect supercell's, averaged over the defect's own symmetry. Charged formation energies have Kumagai and Oba's correction, with r²SCAN's static permittivity and its slope in the strain. Their dipoles take the band edge's own slope, in place of the program's estimated offset.", "known_error": "Against measurements, and as a share of their mean size, HSE06 missed the volumes of 12 dopants in Si, Ge, GaAs and diamond by 20% on average, the pressure shifts of 16 levels in Si, Ge, GaAs and InP by 19%, and the traceless dipoles of 6 defects in Si and diamond by 26%, with every clear sign right. Most of those levels' shifts are largely the band's own. No other host was checked, and so no oxide or nitride.", "definitions": "Strain and stress are positive in tension. The conventional cell's a lies along x and its b in the plane of x and y, and tensors are listed as xx, yy, zz, yz, xz and xy. The elastic dipole is minus the formation energy's slope in the strain, with the atoms' chemical potentials fixed. The relaxation volume is that energy's slope in the pressure, where 1 Å³ is 6.24 meV/GPa. It's the crystal's change of volume at a fixed number of sites. An atom's listed neighbours are only its nearest, and may leave out bonds that are over about a tenth longer. A charged defect's values depend on where its electrons go, and have the Fermi level tied to the valence band's top unless they name the conduction band. Where a strain splits either edge, dipoles and slopes take its mean, while the series takes the highest valence state and the lowest conduction one. Under biaxial strain the crystal is a film on the named plane with a free face, and under uniaxial stress a bar along the named direction with free sides, both by linear elasticity. Slopes are for the printed orientation under each equivalent plane or direction. The series takes at each sign the one that lowers the energy most, as if the defect could turn. Each charge is oriented and turned by itself, so the difference of two charges' printed slopes needn't be a level's.", "notes": ["At the charge +1: In the search this pair lay above its separated parts at every Fermi level, so it isn't bound, and would last only while they can't move."], "host_crystal": {"space_group": "F-43m", "a_b_c_Å": {"HSE06": [5.465, 5.465, 5.465], "DD-r²SCAN": [5.444, 5.444, 5.444], "r²SCAN": [5.452, 5.452, 5.452]}, "volume_per_atom_Å3": {"HSE06": 20.4, "DD-r²SCAN": 20.17, "r²SCAN": 20.26}, "bulk_modulus_GPa": {"HSE06": 88, "DD-r²SCAN": 91, "r²SCAN": 88}, "elastic_constants_in_HSE06_GPa": {"C11": 142, "C12": 61, "C44": 72}, "band_gap_eV": {"HSE06": 2.27, "DD-r²SCAN": 2.35, "r²SCAN": 1.85}, "gap_under_pressure_meV_per_GPa": {"HSE06": -19.7, "DD-r²SCAN": -18.0, "r²SCAN": -19.1, "G₀W₀": -13.3}, "dipole_to_add_per_unit_charge_for_the_conduction_band_in_HSE06_eV": [-1.7, -1.7, -1.7, 0.0, 0.0, 0.0]}, "states": [{"charge": 1, "net_spin_μB": 0, "structure_in_HSE06": {"point_group_within_0.04_Å": "3m", "in_words": "One Si has 1 N at 1.82 Å and 3 P at 2.33 Å, and lies 0.34 Å from a site of Ga, which in the perfect crystal has 4 neighbours at a mean 2.37 Å. One N has 1 Si at 1.82 Å and 3 Ga at 2.16 Å, and lies 0.20 Å from a site of P, which in the perfect crystal has 4 neighbours at a mean 2.37 Å.", "nearest_atoms_Å": ["Si -0.53 -0.53 0.53", "N 0.53 0.53 -0.53", "Ga -0.61 1.83 -1.83", "Ga 1.83 1.83 0.61", "Ga 1.83 -0.61 -1.83", "P -1.96 0.61 1.96", "P -1.96 -1.96 -0.61", "P 0.61 -1.96 1.96"]}, "Bader_charges_and_volumes_in_HSE06": "Si +2.24 e and 8.5 Å³; N -1.82 e and 17.5 Å³; the perfect host's Ga +0.97 e and 14.6 Å³; the perfect host's P -0.97 e and 26.2 Å³", "elastic_dipole_eV": {"HSE06": [-14.3, -14.3, -14.3, 0.6, 0.6, -0.6], "DD-r²SCAN": [-14.1, -14.1, -14.1, 0.6, 0.6, -0.6], "r²SCAN": [-13.5, -13.5, -13.5, 0.6, 0.6, -0.6]}, "relaxation_volume_Å3": {"HSE06": -26.1, "DD-r²SCAN": -25.0, "r²SCAN": -24.6}, "relaxation_volume_with_the_Fermi_level_at_the_conduction_band_Å3": {"HSE06": -29.2, "DD-r²SCAN": -27.8, "r²SCAN": -27.6}, "slopes_of_the_formation_energy": {"meV_per_%_of_biaxial_strain": {"(0 0 1), (0 1 0), (1 0 0)": {"HSE06": 163, "DD-r²SCAN": 162, "r²SCAN": 155}}, "meV_per_%_of_strain_under_uniaxial_stress": {"[1 1 0], [1 0 -1], [0 1 -1]": {"HSE06": 86, "DD-r²SCAN": 86, "r²SCAN": 82}, "[1 -1 0], [0 1 1], [1 0 1]": {"HSE06": 73, "DD-r²SCAN": 73, "r²SCAN": 70}}}}, {"charge": 0, "net_spin_μB": 1, "structure_in_HSE06": {"point_group_within_0.04_Å": "3m", "in_words": "One Si has 1 N at 1.83 Å and 3 P at 2.33 Å, and lies 0.35 Å from a site of Ga, which in the perfect crystal has 4 neighbours at a mean 2.37 Å. One N has 1 Si at 1.83 Å and 3 Ga at 2.14 Å, and lies 0.18 Å from a site of P, which in the perfect crystal has 4 neighbours at a mean 2.37 Å. The largest moments, in μB, are 0.10 on Si.", "nearest_atoms_Å": ["N -0.53 -0.53 -0.53", "Si 0.53 0.53 0.53", "Ga -1.82 -1.82 0.59", "Ga -1.82 0.59 -1.82", "Ga 0.59 -1.82 -1.82", "P 1.98 -0.58 1.98", "P 1.98 1.98 -0.58", "P -0.58 1.98 1.98"]}, "Bader_charges_and_volumes_in_HSE06": "Si +2.15 e and 9.1 Å³; N -1.80 e and 17.1 Å³", "elastic_dipole_eV": {"HSE06": [-13.4, -13.4, -13.4, -0.1, -0.1, -0.1], "DD-r²SCAN": [-13.4, -13.4, -13.4, 0.0, 0.0, 0.0], "r²SCAN": [-12.7, -12.7, -12.7, -0.1, -0.1, -0.1]}, "relaxation_volume_Å3": {"HSE06": -24.5, "DD-r²SCAN": -23.6, "r²SCAN": -23.2}, "slopes_of_the_formation_energy": {"meV_per_%_of_biaxial_strain": {"(0 0 1), (0 1 0), (1 0 0)": {"HSE06": 153, "DD-r²SCAN": 153, "r²SCAN": 146}}, "meV_per_%_of_strain_under_uniaxial_stress": {"[1 1 0], [0 1 1], [1 0 1]": {"HSE06": 76, "DD-r²SCAN": 76, "r²SCAN": 72}, "[1 -1 0], [1 0 -1], [0 1 -1]": {"HSE06": 74, "DD-r²SCAN": 75, "r²SCAN": 71}}}}, {"charge": -1, "net_spin_μB": 0, "structure_in_HSE06": {"point_group_within_0.04_Å": "m", "in_words": "One Si lies between the sites, with 1 N at 1.72 Å and 1 Ga at 2.49 Å. One N has 1 Si at 1.72 Å and 2 Ga at 1.94 Å, and lies 0.62 Å from a site of P, which in the perfect crystal has 4 neighbours at a mean 2.37 Å. A site of Ga, which in the perfect crystal has 4 neighbours at a mean 2.37 Å, is empty, with 3 P at 2.15 to 2.18 Å and 1 N at 2.30 Å from its middle. The host's other largest moves are Ga by 0.39 Å.", "nearest_atoms_Å": ["N 0.41 0.41 -1.16", "Si 0.21 0.22 0.54", "Ga -0.55 1.83 -2.08", "Ga 1.83 -0.55 -2.08", "P -1.76 0.75 1.83", "P 0.75 -1.76 1.83", "P -1.88 -1.88 -0.65", "Ga 1.95 1.95 0.94"]}, "Bader_charges_and_volumes_in_HSE06": "Si +1.57 e and 12.1 Å³; N -1.90 e and 17.4 Å³", "elastic_dipole_eV": {"HSE06": [-12.5, -12.5, -7.6, 7.9, 7.9, 2.2], "DD-r²SCAN": [-12.4, -12.4, -7.1, 8.1, 8.1, 2.2], "r²SCAN": [-12.1, -12.1, -6.9, 7.7, 7.7, 2.1]}, "relaxation_volume_Å3": {"HSE06": -19.9, "DD-r²SCAN": -18.8, "r²SCAN": -18.9}, "relaxation_volume_with_the_Fermi_level_at_the_conduction_band_Å3": {"HSE06": -16.7, "DD-r²SCAN": -15.9, "r²SCAN": -15.8}, "slopes_of_the_formation_energy": {"meV_per_%_of_biaxial_strain": {"(0 0 1)": {"HSE06": 186, "DD-r²SCAN": 187, "r²SCAN": 183}, "(0 1 0), (1 0 0)": {"HSE06": 94, "DD-r²SCAN": 89, "r²SCAN": 87}}, "meV_per_%_of_strain_under_uniaxial_stress": {"[1 1 0]": {"HSE06": 68, "DD-r²SCAN": 69, "r²SCAN": 69}, "[1 -1 0]": {"HSE06": 114, "DD-r²SCAN": 115, "r²SCAN": 111}, "[1 0 -1], [0 1 -1]": {"HSE06": 127, "DD-r²SCAN": 126, "r²SCAN": 121}, "[0 1 1], [1 0 1]": {"HSE06": -35, "DD-r²SCAN": -39, "r²SCAN": -36}}}}], "levels": [{"transition": "(+1/0)", "above_the_valence_band_eV": {"HSE06": 1.75, "DD-r²SCAN": 1.76, "r²SCAN": 1.39}, "growth_of_its_distance_from_the_valence_band_meV_per_GPa": {"HSE06": 10, "DD-r²SCAN": 8, "r²SCAN": 8}, "growth_of_its_distance_from_the_conduction_band_meV_per_GPa": {"HSE06": -29, "DD-r²SCAN": -26, "r²SCAN": -27}}, {"transition": "(0/-1)", "above_the_valence_band_eV": {"HSE06": 1.83, "DD-r²SCAN": 1.83, "r²SCAN": 1.59}, "growth_of_its_distance_from_the_valence_band_meV_per_GPa": {"HSE06": 29, "DD-r²SCAN": 30, "r²SCAN": 27}, "growth_of_its_distance_from_the_conduction_band_meV_per_GPa": {"HSE06": -49, "DD-r²SCAN": -48, "r²SCAN": -46}}], "agreement_of_the_methods": "Each of the defect's volumes and slopes has 3 methods. Of the 21 that aren't close to zero, they agree on every sign, and their range is a median 5% of the largest size. They agree on the order of the charges' volumes.", "series_in_HSE06": {"hydrostatic_pressure": {"volume_change_%": [-1.5, 0.0, 1.5], "pressure_GPa": [1.36, 0.0, -1.27], "band_gap_eV": [2.246, 2.271, 2.295], "charge_+1": {"change_in_formation_energy_meV": [-218, 0, 210], "the_same_at_the_conduction_band_meV": [-244, 0, 233], "mean_distance_from_Si_to_its_1_nearest_N_Å": [1.818, 1.821, 1.824], "mean_distance_from_N_to_its_1_nearest_Si_Å": [1.818, 1.821, 1.824]}, "charge_0": {"change_in_formation_energy_meV": [-207, 0, 196], "mean_distance_from_Si_to_its_1_nearest_N_Å": [1.831, 1.835, 1.839], "mean_distance_from_N_to_its_1_nearest_Si_Å": [1.831, 1.835, 1.839]}, "charge_-1": {"change_in_formation_energy_meV": [-170, 0, 156], "mean_distance_from_Si_to_its_1_nearest_N_Å": [1.722, 1.724, 1.726], "mean_distance_from_N_to_its_1_nearest_Si_Å": [1.722, 1.724, 1.726]}, "(+1/0)_above_the_valence_band_eV": [1.761, 1.75, 1.736], "(0/-1)_above_the_valence_band_eV": [1.863, 1.826, 1.787]}, "biaxial_strain_on_(0 0 1)_unless_another_is_named": {"strain_%": [-2.0, -1.0, 0.0, 1.0, 2.0], "stress_GPa": [-3.21, -1.55, 0.0, 1.46, 2.82], "volume_change_per_unit_strain": 1.14, "band_gap_eV": [2.047, 2.16, 2.271, 2.114, 1.96], "rise_of_the_valence_top_beyond_its_mean_slope_meV": [82, 39, 0, 71, 138], "what_spin–orbit_coupling_would_add_to_that_rise_meV": [-1, -1, 0, -19, -24], "charge_+1": {"change_in_formation_energy_meV": [-261, -128, 0, 229, 447], "the_same_at_the_conduction_band_meV": [-485, -239, 0, 72, 135], "mean_distance_from_Si_to_its_1_nearest_N_Å": [1.816, 1.818, 1.821, 1.824, 1.826], "mean_distance_from_N_to_its_1_nearest_Si_Å": [1.816, 1.818, 1.821, 1.824, 1.826]}, "charge_0": {"change_in_formation_energy_meV": [-358, -166, 0, 142, 266], "mean_distance_from_Si_to_its_1_nearest_N_Å": [1.825, 1.831, 1.835, 1.837, 1.837], "mean_distance_from_N_to_its_1_nearest_Si_Å": [1.825, 1.831, 1.835, 1.837, 1.837]}, "charge_-1": {"plane": ["(0 0 1)", "(0 0 1)", null, "(0 1 0)", "(0 1 0)"], "change_in_formation_energy_meV": [-493, -234, 0, 19, 32], "mean_distance_from_Si_to_its_1_nearest_N_Å": [1.729, 1.726, 1.724, 1.726, 1.729], "mean_distance_from_N_to_its_1_nearest_Si_Å": [1.729, 1.726, 1.724, 1.726, 1.729]}, "(+1/0)_above_the_valence_band_eV": [1.653, 1.712, 1.75, 1.662, 1.569], "(0/-1)_above_the_valence_band_eV": [1.691, 1.758, 1.826, 1.702, 1.593]}, "uniaxial_stress_along_[1 1 0]_unless_another_is_named": {"strain_%": [-1.0, 0.0, 1.0], "stress_GPa": [-1.5, 0.0, 1.44], "volume_change_per_unit_strain": 0.56, "band_gap_eV": [2.176, 2.271, 2.184], "rise_of_the_valence_top_beyond_its_mean_slope_meV": [60, 0, 34], "what_spin–orbit_coupling_would_add_to_that_rise_meV": [-17, 0, -6], "charge_+1": {"direction": ["[1 1 0]", null, "[1 -1 0]"], "change_in_formation_energy_meV": [-27, 0, 105], "the_same_at_the_conduction_band_meV": [-123, 0, 18], "mean_distance_from_Si_to_its_1_nearest_N_Å": [1.818, 1.821, 1.82], "mean_distance_from_N_to_its_1_nearest_Si_Å": [1.818, 1.821, 1.82]}, "charge_0": {"direction": ["[1 1 0]", null, "[1 -1 0]"], "change_in_formation_energy_meV": [-83, 0, 69], "mean_distance_from_Si_to_its_1_nearest_N_Å": [1.829, 1.835, 1.831], "mean_distance_from_N_to_its_1_nearest_Si_Å": [1.829, 1.835, 1.831]}, "charge_-1": {"direction": ["[1 0 -1]", null, "[0 1 1]"], "change_in_formation_energy_meV": [-190, 0, -73], "mean_distance_from_Si_to_its_1_nearest_N_Å": [1.72, 1.724, 1.723], "mean_distance_from_N_to_its_1_nearest_Si_Å": [1.72, 1.724, 1.723]}, "(+1/0)_above_the_valence_band_eV": [1.694, 1.75, 1.714], "(0/-1)_above_the_valence_band_eV": [1.719, 1.826, 1.683], "notes": ["At +1%, the two levels of the charge 0 are in reverse order, so it isn't stable at any Fermi level there."]}}, "run_times": ["HSE06 relaxation and search for lower states of the perfect supercell, in the DFT code (256 atoms): 81 s on one H100.", "HSE06 relaxation and search for lower states, in the DFT code, 3 runs (256 atoms): 84 to 127 s each on one H100.", "HSE06 relaxations and searches for lower states under strain of the perfect supercell, in the DFT code, 6 runs (256 atoms): 134 to 281 s each on one H200.", "HSE06 relaxations and searches for lower states under strain of the perfect supercell, in the DFT code (256 atoms): 145 s on one H100.", "HSE06 relaxations and searches for lower states under strain, in the DFT code, 3 runs (256 atoms): 614 to 668 s each on one H100.", "r²SCAN relaxation and search for lower states of the perfect supercell, in the DFT code (256 atoms): 223 s on 32 vCPUs (AMD EPYC).", "r²SCAN relaxation, in the DFT code, 2 runs (256 atoms): 291 to 364 s each on 32 vCPUs (AMD EPYC, Intel Xeon).", "DD-r²SCAN relaxation and search for lower states of the perfect supercell, in the DFT code (256 atoms): 99 s on one H200.", "DD-r²SCAN relaxation and search for lower states, in the DFT code, 3 runs (256 atoms): 104 to 150 s each on one H100.", "r²SCAN relaxation and search for lower states, in the DFT code, 3 runs (256 atoms): 310 to 1,189 s each on 32 vCPUs (AMD EPYC 9755, Intel Xeon)."]}